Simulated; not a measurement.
{"formula": "Pd4Cu3In", "space_group": "I4/mmm", "property": "Bader charges", "method": {"name": "r²SCAN, with Bader's analysis of the density", "program": "our DFT code", "known_error": "In our tests on over 100 crystals, our DFT code's and VASP's mean charges of an element differed by 0.01 e in the median, and by about 0.3 e at most, in perchlorates, where our DFT code's match a calculation with all the electrons."}, "notes": ["A Bader charge is not an oxidation state: in a salt it's usually smaller, and in an alloy it also counts how the atoms share the space.", "Our own script averages the atoms' charges, and gives any maximum of the density on a bond between two like atoms of a non-metal or metalloid to those atoms.", "Electrons between the atoms, as in an electride, count as an atom's unless the density has a maximum there."], "structure": {"cell": {"a": 4.2, "c": 12.881}, "sites": [["Pd", "8g", 0, 0.5, 0.1316], ["Cu", "2a", 0, 0, 0], ["Cu", "4e", 0, 0, 0.2485], ["In", "2b", 0, 0, 0.5]], "relaxed_in": "r²SCAN", "starting_structure": "a guess, made by putting other elements into a known structure and scaling its cell"}, "values": {"mean_charges_e": {"Pd": -0.36, "Cu": 0.21, "In": 0.78}, "mean_basin_volumes_Å3": {"Pd": 16.3, "Cu": 11.4, "In": 14.3}}, "ground_state": {"method": "r²SCAN", "program": "our DFT code", "energy_above_hull_meV_per_atom": 0, "magnetic_order": "none"}, "run_times": {"this_property": ["Our DFT code, r²SCAN single point with Bader charges (8 atoms, 800 k-points): 24 s on 4 vCPUs (AMD EPYC)."]}}